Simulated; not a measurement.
{"formula": "V3Ir4Al8", "space_group": "Pm-3m", "property": "plasma frequency and Fermi velocity", "method": {"name": "r²SCAN", "program": "The DFT code and BoltzTraP2 26.3.1", "known_error": "In our tests on 28 metals, its plasma frequencies missed the measured ones by 13% in the median and were mostly too high, most of all in the magnets Fe and FeSn, at 1.7 and 2.6 times the measured."}, "notes": ["BoltzTraP2 interpolated the bands from 280 irreducible k-points. The sums over the Fermi surface are at 300 K, without spin–orbit coupling. The plasma frequency is Drude's, unscreened. All electrons are taken to have one mean free path λ, which isn't calculated. Correlations that make electrons heavier are left out.", "These are the figures of the magnetic order that is given, and can change much with that order.", "The remaining notes are on the crystal's structure and ground state.", "r²SCAN can give a metal moments that are too large, or that the real one lacks, and can choose the wrong order."], "structure": {"cell": {"a": 6.012}, "sites": [["V", "3c", 0, 0.5, 0.5], ["Ir", "1b", 0.5, 0.5, 0.5], ["Ir", "3d", 0.5, 0, 0], ["Al", "8g", 0.243, 0.243, 0.243]], "relaxed_in": "r²SCAN", "starting_structure": "a guess, made by putting other elements into another crystal's structure, and relaxing or resizing it with learned potentials"}, "values": {"plasma_frequency_eV": 3.86, "rms_fermi_velocity_1e5_m_per_s": 3.9, "resistivity_times_mean_free_path_1e-16_ohm_m2": 15.2, "spin_polarisation_of_current_percent": -27}, "ground_state": {"method": "r²SCAN", "program": "dft", "energy_above_hull_meV_per_atom": 0, "magnetic_order": "ferromagnetic"}, "notes_on_the_results": {"notes": ["The mean plasma frequency is 2.33 eV for the majority spin and 3.08 eV for the minority spin, which add in squares. In these sums the two spins have 0.39 and 0.15 states per eV and atom, with root-mean-square velocities of 2.77 and 5.89 × 10⁵ m/s. With one relaxation time, the current's spin polarisation is 27%, in favour of the minority spin."]}, "run_times": {"this_property": ["r²SCAN single point with band energies, 7 runs (15 atoms, 432 k-points, spin-polarised): from 12 s (bands at 28 k-points) to 33 s (bands at 280 k-points) on 16 vCPUs (AMD EPYC), summing to 2.7 min.", "BoltzTraP2, band interpolation and Boltzmann transport, 4 runs (15 atoms): from 9 s (13 bands, 28 irreducible k-points) to 12 s (14 bands, 280 irreducible k-points) on 4 vCPUs (AMD EPYC), summing to 42 s.", "Together these used 46 vCPU-minutes."]}}